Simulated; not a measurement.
{"material": "Cmcm YSi(111) on Cm InGa₃N₄(010) [wurtzite (11-20)]", "family": "metals on semiconductors and insulators", "design": {"substrate": "InGa3N4", "film": "YSi", "fit": 1}, "method": "One abrupt interface between two stoichiometric slabs in vacuum, at 0 K, with the film strained to the substrate. Indices are on the axes of each space group's standard setting. Each crystal was relaxed beforehand in r²SCAN+rVV10 in VASP. The learned potential PET-MAD ranked its faces and endings, and with D3 chose the arrangement, and but for magnetic metals and some other magnets set the film's thinning and inner displacements and each slab's far face, which DFT holds as they are. r²SCAN+rVV10 in our DFT code (PAW, 480 eV, dipole correction) relaxed up to 6 Å on each side of the interface, and the same atoms of each slab alone, for up to three pairs of endings. The values are those of the pair with the highest work of separation less the cost of its two cuts, which is the potential's less what the bare slabs gain in DFT. Band edges are those of the unstrained bulk crystals in HSE06, plus any spin–orbit shift from r²SCAN in VASP, lined up by the atoms' potentials in each slab's middle, and followed to the interface along any field there.", "check_against_measurements": {"summary": "The barriers were compared with published measurements on 249 pairs, whatever face was measured and with a pair's two barriers related by its measured gap, and were 0.45 eV off for electrons and 0.53 for holes (root mean square), with the largest misses on wide gaps. Their differences between two substrates under one metal beat predicting none, though for electrons only narrowly without the gaps of over 5 eV, but those between two metals on one substrate didn't: they were 0.44 eV off against 0.38, though 70% of those measured at 0.2 eV or more had the right sign. The works were compared with those of 62 pairs, mostly from liquid drops on ceramics or glass and then raised by 28% (the median by which the solid metals' calculated surface energies exceed their liquids' measured surface tensions), and were 0.76 J/m² too high on average, most of all on nitrides, SiC and diamond, and their differences were worse than predicting none (1.04 against 0.54 J/m²). The dipole is unchecked. Where two metals' barriers were calculated to differ by 0.65 eV or more, the measured difference was typically a third of that, so a ranking of metals is the calculation's, and may not hold in real contacts. The 25 electron barriers that were calculated at 0.6 eV or less, with 1.5 eV or more for holes, were 0.5 eV too low on average. About a fifth of the library was added after this comparison: most of its magnets, ordered alloys and semimetals, every crystal of over 24 atoms, and those with Pr, Nd or a noble gas. Eleven electron barriers with those metals, seven of them Cr's, were then 0.77 eV off, or 0.43 without Cr on BN, which was 2.2 eV too low. Three more were stopped unfinished.", "properties": {"electron barrier": {"bar": "missed, with an error in a change of substrate of 0.63 eV, against a bar of 0.40 and 1.31 for predicting no change", "least_change_taken_as_resolved": "0.65 eV"}, "hole barrier": {"bar": "missed, with an error in a change of substrate of 0.80 eV, against a bar of 0.40 and 1.71 for predicting no change", "least_change_taken_as_resolved": "0.8 eV"}}, "failed": {"a barrier's change between two metals on one substrate": "an error of 0.44 eV, against a bar of 0.40 and 0.38 for predicting no change", "work of separation": "an error in a change of 1.04 J/m², against a bar of 0.45 and 0.54 for predicting no change"}}, "known_limit": "Against measurements of liquid metals on crystals with a gap, this method's works of separation did worse than predicting no change. They are those of ideal, clean faces, and can be many times the measured ones, above all on diamond, SiC and nitrides. Our DFT code often warns that a k-mesh, which is shifted off Γ, lacks the crystal's symmetry. For 107 bulk crystals with that warning, the HSE06 gaps were within 0.1 eV of VASP's. Its effect on the slabs is untested.", "warnings": ["InGa₃N₄ is a small ordered cell, which stands for a crystal whose mixed atoms are usually disordered. Its gap and band edges may differ from a random one's by a few tenths of an eV.", "Nothing tests how far the two crystals would react in time, or whether this interface could be grown. Other faces, endings or oxygen contents can give very different values."], "caution": "Some of these results are doubtful; see the notes after them.", "substrate": {"formula": "InGa3N4", "space_group": "Cm", "lattice_lengths_A": [12.058, 3.263, 5.677], "face": "(010)", "cells_in_the_ending": 1, "outer_planes_before_relaxing": "InGa₃N₄, InGa₃N₄ at 1.6 Å", "on_the_relaxed_bare_face": "each element's outermost atom lies at a depth of 0.0 Å for N, 0.1 Å for In and 0.4 Å for Ga", "hse06_gap_eV": 2.19, "r2scan_rvv10_gap_without_spin_orbit_coupling_eV": 1.36, "spin_orbit_coupling_included": true, "bare_ionisation_energy_eV": 6.17, "bare_electron_affinity_eV": 3.99}, "film": {"formula": "YSi", "space_group": "Cmcm", "lattice_lengths_A": [4.276, 10.526, 3.837], "face": "(111)", "cells_in_the_ending": 1, "outer_planes_before_relaxing": "YSi, YSi at 0.9 Å, YSi at 2.8 Å", "on_the_relaxed_bare_face": "each element's outermost atom lies at a depth of 0.0 Å for Si and 0.2 Å for Y", "note": "The lattice lengths are the unstrained crystal's, and the bare levels the strained film's.", "bare_work_function_eV": 3.64}, "fit": "4 cells of YSi(111) on 2 of InGa₃N₄(010), with [10-1] along [001], in 121.1 Å² and 304 atoms; the film is strained by −0.4% and −3.0% in the plane and +0.5% along its normal", "values": {"electron_barrier_eV": 0.13, "hole_barrier_eV": 2.05, "work_of_separation_J_per_m2": 1.86, "shortest_distance_across_A": 1.87, "interface_dipole_eV": -0.48}, "standard_errors": {"electron_barrier_eV": 0.2, "hole_barrier_eV": 0.2, "interface_dipole_eV": 0.2}, "definitions": {"electron_barrier_eV": "The substrate's conduction edge less the Fermi level.", "hole_barrier_eV": "The Fermi level less the substrate's valence edge.", "work_of_separation_J_per_m2": "The energy to part the interface into two relaxed slabs, with the film still strained.", "shortest_distance_across_A": "The shortest distance between an atom of the substrate and one of the film.", "interface_dipole_eV": "How far joining raises the film's levels against the substrate's, from where a common vacuum level puts them.", "standard_errors": "Rough allowances for tied endings, a field in a slab, charge in r²SCAN's bands or a semimetal's gap on the k-mesh. They aren't statistical, and leave out the method's own error."}, "search": ["the learned potential PET-MAD, with D3's dispersion, relaxed 32 placings, and has a work of separation of 1.88 J/m² for this one", "InGa₃N₄ ends, before relaxing and in one cell of its face, in InGa₃N₄, InGa₃N₄ at 1.6 Å", "YSi ends, before relaxing and in one cell of its face, in YSi, YSi at 0.9 Å, YSi at 2.8 Å", "InGa₃N₄'s indices are on its ordered cell's axes, and its (010) is the (11-20) face of its parent wurtzite"], "other_endings": [], "bonding": "shortest distance across 1.87 Å (Si–N, the film's atom first); contacts within 1.17 times their covalent radii and 0.7 Å of both atoms' shortest: Si–N 0.8 per nm² at 1.87 Å, Y–N 6.6 per nm² at 2.29–2.67 Å, Si–Ga 2.5 per nm² at 2.45–2.58 Å, Si–In 0.8 per nm² at 2.73 Å, Y–Ga 2.5 per nm² at 2.78–2.93 Å, Y–In 0.8 per nm² at 2.93 Å", "structure": {"cell_A": [[5.677, 0.0, 0.0], [0.103, 21.331, 0.0], [0.0, 0.0, 50.4]], "symbols": "In Ga Ga Ga N N N N In Ga Ga Ga N N N N In Ga Ga Ga N N N N In Ga Ga Ga N N N N In Ga Ga Ga N N N N In Ga Ga Ga N N N N In Ga Ga Ga N N N N In Ga Ga Ga N N N N In Ga Ga Ga N N N N In Ga Ga Ga N N N N In Ga Ga Ga N N N N In Ga Ga Ga N N N N In Ga Ga Ga N N N N In Ga Ga Ga N N N N In Ga Ga Ga N N N N In Ga Ga Ga N N N N In Ga Ga Ga N N N N In Ga Ga Ga N N N N In Ga Ga Ga N N N N In Ga Ga Ga N N N N In Ga Ga Ga N N N N In Ga Ga Ga N N N N In Ga Ga Ga N N N N In Ga Ga Ga N N N N In Ga Ga Ga N N N N In Ga Ga Ga N N N N In Ga Ga Ga N N N N In Ga Ga Ga N N N N Si Y Y Si Si Y Y Si Si Y Y Si Si Y Y Si Si Y Y Si Si Y Y Si Si Y Y Si Si Y Y Si Si Y Y Si Si Y Y Si Si Y Y Si Si Y Y Si Si Y Y Si Si Y Y Si Si Y Y Si Si Y Y Si Si Y Y Si Si Y Y Si Si Y Y Si Si Y Y Si", "substrate_atoms": 224, "positions_from_the_learned_potential_A": [[2.76, 5.26, 7.66], [1.18, 2.55, 7.96], [2.69, 21.25, 7.93], [1.16, 7.87, 8.01], [2.9, 3.23, 7.72], [0.99, 0.77, 7.5], [2.8, 8.75, 7.85], [0.87, 6.09, 7.66], [5.63, 0.02, 9.18], [3.83, 8.04, 9.32], [5.7, 5.36, 9.25], [3.82, 2.66, 9.3], [5.69, 8.57, 9.37], [3.92, 6.1, 9.21], [0.02, 3.35, 9.31], [3.65, 0.7, 9.32], [2.88, 5.35, 10.91], [0.97, 2.7, 10.98], [2.79, 0.01, 10.96], [0.98, 7.96, 10.99], [2.87, 3.22, 10.95], [1.02, 0.77, 10.89], [2.85, 8.67, 10.97], [0.86, 6.0, 10.93], [0.0, 0.0, 12.57], [3.82, 8.04, 12.57], [5.67, 5.35, 12.57], [3.78, 2.62, 12.57], [0.04, 8.54, 12.57], [3.91, 6.12, 12.57], [5.66, 3.35, 12.57], [3.67, 0.67, 12.57], [2.87, 5.33, 14.2], [0.95, 2.71, 14.2], [2.81, 0.02, 14.2], [0.97, 7.96, 14.2], [2.86, 3.21, 14.2], [1.05, 0.78, 14.2], [2.85, 8.68, 14.2], [0.86, 6.0, 14.2], [0.0, 0.0, 15.83], [3.82, 8.04, 15.83], [5.67, 5.35, 15.83], [3.78, 2.62, 15.83], [0.04, 8.54, 15.83], [3.91, 6.12, 15.83], [5.66, 3.35, 15.83], [3.67, 0.67, 15.83], [2.87, 5.33, 17.46], [0.95, 2.71, 17.46], [2.81, 0.02, 17.46], [0.97, 7.96, 17.46], [2.86, 3.21, 17.46], [1.05, 0.78, 17.46], [2.85, 8.68, 17.46], [0.86, 6.0, 17.46], [0.0, 0.0, 19.09], [3.82, 8.04, 19.09], [5.67, 5.35, 19.09], [3.78, 2.62, 19.09], [0.04, 8.54, 19.09], [3.91, 6.12, 19.09], [5.66, 3.35, 19.09], [3.67, 0.67, 19.09], [2.87, 5.33, 20.73], [0.95, 2.71, 20.73], [2.81, 0.02, 20.73], [0.97, 7.96, 20.73], [2.86, 3.21, 20.73], [1.05, 0.78, 20.73], [2.85, 8.68, 20.73], [0.86, 6.0, 20.73], [0.0, 0.0, 22.36], [3.82, 8.04, 22.36], [5.67, 5.35, 22.36], [3.78, 2.62, 22.36], [0.04, 8.54, 22.36], [3.91, 6.12, 22.36], [5.66, 3.35, 22.36], [3.67, 0.67, 22.36], [2.87, 5.33, 23.99], [0.95, 2.71, 23.99], [2.81, 0.02, 23.99], [0.97, 7.96, 23.99], [2.86, 3.21, 23.99], [1.05, 0.78, 23.99], [2.85, 8.68, 23.99], [0.86, 6.0, 23.99], [0.05, 0.01, 25.68], [3.75, 8.05, 25.58], [5.63, 5.37, 25.62], [3.82, 2.62, 25.49], [5.63, 8.56, 25.56], [3.86, 6.12, 25.69], [5.66, 3.35, 25.62], [3.7, 0.67, 25.64], [2.79, 5.49, 27.39], [1.03, 2.72, 27.17], [2.88, 0.05, 27.33], [0.75, 7.97, 27.21], [2.83, 3.37, 27.06], [1.1, 0.8, 27.34], [2.63, 8.71, 27.13], [0.74, 6.03, 27.27], [0.16, 0.09, 29.14], [3.46, 8.1, 28.71], [5.6, 5.52, 29.0], [4.04, 2.65, 28.24], [5.36, 8.5, 28.74], [3.67, 6.18, 29.23], [5.66, 3.47, 28.77], [3.76, 0.94, 28.87], [2.82, 15.93, 7.66], [1.23, 13.22, 7.96], [2.64, 10.59, 7.93], [1.21, 18.54, 8.01], [2.95, 13.89, 7.72], [1.04, 11.44, 7.5], [2.85, 19.41, 7.85], [0.92, 16.76, 7.66], [5.68, 10.68, 9.18], [3.88, 18.7, 9.32], [5.75, 16.03, 9.25], [3.87, 13.32, 9.3], [5.74, 19.24, 9.37], [3.98, 16.77, 9.21], [0.07, 14.01, 9.31], [3.7, 11.37, 9.32], [2.93, 16.01, 10.91], [1.02, 13.37, 10.98], [2.84, 10.68, 10.96], [1.03, 18.62, 10.99], [2.92, 13.88, 10.95], [1.07, 11.43, 10.89], [2.9, 19.33, 10.97], [0.91, 16.66, 10.93], [0.05, 10.67, 12.57], [3.87, 18.71, 12.57], [5.73, 16.02, 12.57], [3.83, 13.29, 12.57], [0.09, 19.21, 12.57], [3.97, 16.78, 12.57], [5.71, 14.01, 12.57], [3.72, 11.33, 12.57], [2.92, 16.0, 14.2], [1.0, 13.38, 14.2], [2.86, 10.69, 14.2], [1.02, 18.62, 14.2], [2.91, 13.87, 14.2], [1.1, 11.45, 14.2], [2.9, 19.34, 14.2], [0.91, 16.67, 14.2], [0.05, 10.67, 15.83], [3.87, 18.71, 15.83], [5.73, 16.02, 15.83], [3.83, 13.29, 15.83], [0.09, 19.21, 15.83], [3.97, 16.78, 15.83], [5.71, 14.01, 15.83], [3.72, 11.33, 15.83], [2.92, 16.0, 17.46], [1.0, 13.38, 17.46], [2.86, 10.69, 17.46], [1.02, 18.62, 17.46], [2.91, 13.87, 17.46], [1.1, 11.45, 17.46], [2.9, 19.34, 17.46], [0.91, 16.67, 17.46], [0.05, 10.67, 19.09], [3.87, 18.71, 19.09], [5.73, 16.02, 19.09], [3.83, 13.29, 19.09], [0.09, 19.21, 19.09], [3.97, 16.78, 19.09], [5.71, 14.01, 19.09], [3.72, 11.33, 19.09], [2.92, 16.0, 20.73], [1.0, 13.38, 20.73], [2.86, 10.69, 20.73], [1.02, 18.62, 20.73], [2.91, 13.87, 20.73], [1.1, 11.45, 20.73], [2.9, 19.34, 20.73], [0.91, 16.67, 20.73], [0.05, 10.67, 22.36], [3.87, 18.71, 22.36], [5.73, 16.02, 22.36], [3.83, 13.29, 22.36], [0.09, 19.21, 22.36], [3.97, 16.78, 22.36], [5.71, 14.01, 22.36], [3.72, 11.33, 22.36], [2.92, 16.0, 23.99], [1.0, 13.38, 23.99], [2.86, 10.69, 23.99], [1.02, 18.62, 23.99], [2.91, 13.87, 23.99], [1.1, 11.45, 23.99], [2.9, 19.34, 23.99], [0.91, 16.67, 23.99], [0.05, 10.68, 25.65], [3.94, 18.7, 25.58], [0.08, 15.99, 25.6], [3.84, 13.29, 25.59], [0.17, 19.21, 25.61], [3.99, 16.76, 25.69], [5.72, 13.99, 25.61], [3.71, 11.34, 25.64], [3.03, 16.0, 27.42], [1.01, 13.34, 27.21], [2.86, 10.7, 27.28], [1.2, 18.63, 27.16], [2.89, 13.88, 27.2], [1.08, 11.41, 27.38], [3.08, 19.36, 27.27], [1.03, 16.66, 27.24], [0.09, 10.55, 29.04], [4.23, 18.7, 28.77], [0.1, 15.89, 28.72], [3.8, 13.27, 28.76], [0.41, 19.22, 28.76], [4.13, 16.78, 29.13], [5.67, 13.99, 28.72], [3.74, 11.34, 28.93], [1.55, 13.19, 42.9], [4.43, 13.85, 42.67], [0.14, 10.69, 42.05], [2.96, 11.42, 41.98], [4.2, 12.52, 40.11], [1.36, 13.19, 39.93], [2.67, 10.02, 39.32], [5.5, 10.67, 39.14], [1.06, 11.81, 37.36], [3.88, 12.47, 37.18], [0.97, 14.63, 36.57], [2.35, 9.96, 36.39], [3.62, 11.08, 34.51], [0.77, 11.78, 34.37], [3.48, 13.93, 33.8], [0.61, 14.66, 33.57], [0.62, 10.42, 31.74], [3.4, 11.11, 31.21], [0.39, 13.37, 30.88], [3.16, 14.02, 31.02], [3.0, 18.52, 42.9], [0.2, 19.19, 42.67], [1.59, 16.03, 42.05], [4.41, 16.75, 41.98], [5.64, 17.86, 40.11], [2.8, 18.52, 39.93], [4.12, 15.35, 39.32], [1.27, 16.0, 39.14], [2.51, 17.15, 37.36], [5.32, 17.81, 37.18], [2.42, 19.97, 36.57], [3.79, 15.29, 36.39], [4.96, 16.43, 34.55], [2.12, 17.11, 34.4], [4.86, 19.24, 33.91], [1.96, 19.91, 33.76], [1.67, 15.87, 31.66], [4.49, 16.56, 31.45], [1.56, 18.89, 30.7], [4.42, 19.44, 31.13], [4.34, 2.52, 42.9], [1.54, 3.19, 42.67], [2.93, 0.03, 42.05], [0.07, 0.75, 41.98], [1.31, 1.86, 40.11], [4.14, 2.52, 39.93], [5.56, 20.68, 39.32], [2.61, 0.01, 39.14], [3.85, 1.15, 37.36], [0.99, 1.81, 37.18], [3.76, 3.97, 36.57], [5.24, 20.62, 36.39], [0.69, 0.46, 34.74], [3.5, 1.12, 34.51], [0.71, 3.25, 33.83], [3.53, 3.86, 33.55], [3.16, 21.03, 32.13], [0.28, 0.48, 32.05], [3.31, 2.18, 30.99], [0.55, 3.09, 30.48], [0.11, 7.86, 42.9], [2.99, 8.52, 42.67], [4.38, 5.36, 42.05], [1.52, 6.09, 41.98], [2.76, 7.19, 40.11], [5.59, 7.86, 39.93], [1.23, 4.69, 39.32], [4.06, 5.34, 39.14], [5.29, 6.48, 37.36], [2.44, 7.14, 37.18], [5.2, 9.3, 36.57], [0.9, 4.63, 36.39], [2.23, 5.73, 34.53], [5.06, 6.38, 34.33], [2.18, 8.56, 33.75], [5.01, 9.24, 33.59], [5.01, 4.81, 31.76], [2.29, 5.59, 31.15], [5.14, 7.71, 30.91], [2.22, 8.53, 30.92]], "relaxed_positions_A": [[2.76, 5.26, 7.66], [1.18, 2.55, 7.96], [2.69, 21.25, 7.93], [1.16, 7.87, 8.01], [2.9, 3.23, 7.72], [0.99, 0.77, 7.5], [2.8, 8.75, 7.85], [0.87, 6.09, 7.66], [5.63, 0.02, 9.18], [3.83, 8.04, 9.32], [5.7, 5.36, 9.25], [3.82, 2.66, 9.3], [5.69, 8.57, 9.37], [3.92, 6.1, 9.21], [0.02, 3.35, 9.31], [3.65, 0.7, 9.32], [2.88, 5.35, 10.91], [0.97, 2.7, 10.98], [2.79, 0.01, 10.96], [0.98, 7.96, 10.99], [2.87, 3.22, 10.95], [1.02, 0.77, 10.89], [2.85, 8.67, 10.97], [0.86, 6.0, 10.93], [0.0, 0.0, 12.57], [3.82, 8.04, 12.57], [5.67, 5.35, 12.57], [3.78, 2.62, 12.57], [0.04, 8.54, 12.57], [3.91, 6.12, 12.57], [5.66, 3.35, 12.57], [3.67, 0.67, 12.57], [2.87, 5.33, 14.2], [0.95, 2.71, 14.2], [2.81, 0.02, 14.2], [0.97, 7.96, 14.2], [2.86, 3.21, 14.2], [1.05, 0.78, 14.2], [2.85, 8.68, 14.2], [0.86, 6.0, 14.2], [0.0, 0.0, 15.83], [3.82, 8.04, 15.83], [5.67, 5.35, 15.83], [3.78, 2.62, 15.83], [0.04, 8.54, 15.83], [3.91, 6.12, 15.83], [5.66, 3.35, 15.83], [3.67, 0.67, 15.83], [2.87, 5.33, 17.46], [0.95, 2.71, 17.46], [2.81, 0.02, 17.46], [0.97, 7.96, 17.46], [2.86, 3.21, 17.46], [1.05, 0.78, 17.46], [2.85, 8.68, 17.46], [0.86, 6.0, 17.46], [0.0, 0.0, 19.09], [3.82, 8.04, 19.09], [5.67, 5.35, 19.09], [3.78, 2.62, 19.09], [0.04, 8.54, 19.09], [3.91, 6.12, 19.09], [5.66, 3.35, 19.09], [3.67, 0.67, 19.09], [2.87, 5.33, 20.73], [0.95, 2.71, 20.73], [2.81, 0.02, 20.73], [0.97, 7.96, 20.73], [2.86, 3.21, 20.73], [1.05, 0.78, 20.73], [2.85, 8.68, 20.73], [0.86, 6.0, 20.73], [0.0, 0.0, 22.36], [3.82, 8.04, 22.36], [5.67, 5.35, 22.36], [3.78, 2.62, 22.36], [0.04, 8.54, 22.36], [3.91, 6.12, 22.36], [5.66, 3.35, 22.36], [3.67, 0.67, 22.36], [2.87, 5.33, 23.99], [0.95, 2.71, 23.99], [2.81, 0.02, 23.99], [0.97, 7.96, 23.99], [2.86, 3.21, 23.99], [1.05, 0.78, 23.99], [2.85, 8.68, 23.99], [0.86, 6.0, 23.99], [0.05, 0.01, 25.7], [3.75, 8.05, 25.59], [5.64, 5.37, 25.62], [3.82, 2.62, 25.5], [5.63, 8.56, 25.54], [3.86, 6.12, 25.69], [5.67, 3.35, 25.61], [3.7, 0.68, 25.62], [2.8, 5.48, 27.41], [1.05, 2.73, 27.2], [2.9, 0.06, 27.33], [0.75, 7.98, 27.21], [2.85, 3.37, 27.05], [1.11, 0.8, 27.35], [2.63, 8.72, 27.11], [0.76, 6.04, 27.25], [0.19, 0.09, 29.15], [3.45, 8.13, 28.71], [5.61, 5.54, 28.99], [4.07, 2.65, 28.24], [5.35, 8.52, 28.71], [3.68, 6.2, 29.23], [5.68, 3.49, 28.78], [3.79, 0.93, 28.85], [2.82, 15.93, 7.66], [1.23, 13.22, 7.96], [2.64, 10.59, 7.93], [1.21, 18.54, 8.01], [2.95, 13.89, 7.72], [1.04, 11.44, 7.5], [2.85, 19.41, 7.85], [0.92, 16.76, 7.66], [5.68, 10.68, 9.18], [3.88, 18.7, 9.32], [5.75, 16.03, 9.25], [3.87, 13.32, 9.3], [5.74, 19.24, 9.37], [3.98, 16.77, 9.21], [0.07, 14.01, 9.31], [3.7, 11.37, 9.32], [2.93, 16.01, 10.91], [1.02, 13.37, 10.98], [2.84, 10.68, 10.96], [1.03, 18.62, 10.99], [2.92, 13.88, 10.95], [1.07, 11.43, 10.89], [2.9, 19.33, 10.97], [0.91, 16.66, 10.93], [0.05, 10.67, 12.57], [3.87, 18.71, 12.57], [5.73, 16.02, 12.57], [3.83, 13.29, 12.57], [0.09, 19.21, 12.57], [3.97, 16.78, 12.57], [5.71, 14.01, 12.57], [3.72, 11.33, 12.57], [2.92, 16.0, 14.2], [1.0, 13.38, 14.2], [2.86, 10.69, 14.2], [1.02, 18.62, 14.2], [2.91, 13.87, 14.2], [1.1, 11.45, 14.2], [2.9, 19.34, 14.2], [0.91, 16.67, 14.2], [0.05, 10.67, 15.83], [3.87, 18.71, 15.83], [5.73, 16.02, 15.83], [3.83, 13.29, 15.83], [0.09, 19.21, 15.83], [3.97, 16.78, 15.83], [5.71, 14.01, 15.83], [3.72, 11.33, 15.83], [2.92, 16.0, 17.46], [1.0, 13.38, 17.46], [2.86, 10.69, 17.46], [1.02, 18.62, 17.46], [2.91, 13.87, 17.46], [1.1, 11.45, 17.46], [2.9, 19.34, 17.46], [0.91, 16.67, 17.46], [0.05, 10.67, 19.09], [3.87, 18.71, 19.09], [5.73, 16.02, 19.09], [3.83, 13.29, 19.09], [0.09, 19.21, 19.09], [3.97, 16.78, 19.09], [5.71, 14.01, 19.09], [3.72, 11.33, 19.09], [2.92, 16.0, 20.73], [1.0, 13.38, 20.73], [2.86, 10.69, 20.73], [1.02, 18.62, 20.73], [2.91, 13.87, 20.73], [1.1, 11.45, 20.73], [2.9, 19.34, 20.73], [0.91, 16.67, 20.73], [0.05, 10.67, 22.36], [3.87, 18.71, 22.36], [5.73, 16.02, 22.36], [3.83, 13.29, 22.36], [0.09, 19.21, 22.36], [3.97, 16.78, 22.36], [5.71, 14.01, 22.36], [3.72, 11.33, 22.36], [2.92, 16.0, 23.99], [1.0, 13.38, 23.99], [2.86, 10.69, 23.99], [1.02, 18.62, 23.99], [2.91, 13.87, 23.99], [1.1, 11.45, 23.99], [2.9, 19.34, 23.99], [0.91, 16.67, 23.99], [0.06, 10.68, 25.67], [3.95, 18.7, 25.6], [0.08, 15.99, 25.61], [3.84, 13.29, 25.6], [0.17, 19.22, 25.61], [3.99, 16.76, 25.68], [5.72, 13.99, 25.59], [3.72, 11.34, 25.63], [3.04, 16.01, 27.43], [1.01, 13.34, 27.21], [2.87, 10.71, 27.28], [1.21, 18.62, 27.17], [2.88, 13.89, 27.19], [1.09, 11.41, 27.37], [3.09, 19.37, 27.25], [1.03, 16.65, 27.22], [0.12, 10.55, 29.07], [4.23, 18.71, 28.78], [0.12, 15.89, 28.74], [3.79, 13.28, 28.77], [0.42, 19.21, 28.76], [4.13, 16.78, 29.11], [5.68, 13.98, 28.71], [3.76, 11.34, 28.91], [1.52, 13.16, 42.92], [4.4, 13.82, 42.69], [0.11, 10.66, 42.07], [2.93, 11.39, 42.0], [4.17, 12.49, 40.13], [1.32, 13.16, 39.95], [2.64, 9.99, 39.34], [5.47, 10.64, 39.16], [1.03, 11.78, 37.38], [3.85, 12.44, 37.2], [0.94, 14.6, 36.59], [2.32, 9.93, 36.41], [3.6, 11.05, 34.54], [0.75, 11.76, 34.39], [3.5, 13.89, 33.8], [0.61, 14.64, 33.56], [0.63, 10.44, 31.75], [3.41, 11.09, 31.18], [0.39, 13.37, 30.88], [3.14, 14.0, 31.03], [2.97, 18.49, 42.92], [0.17, 19.15, 42.69], [1.56, 15.99, 42.07], [4.38, 16.72, 42.0], [5.61, 17.82, 40.13], [2.77, 18.49, 39.95], [4.09, 15.32, 39.34], [1.24, 15.97, 39.16], [2.47, 17.12, 37.38], [5.29, 17.78, 37.2], [2.38, 19.93, 36.59], [3.76, 15.26, 36.41], [4.93, 16.41, 34.56], [2.1, 17.06, 34.42], [4.83, 19.22, 33.89], [1.93, 19.87, 33.75], [1.68, 15.87, 31.67], [4.48, 16.55, 31.43], [1.54, 18.88, 30.74], [4.38, 19.45, 31.11], [4.31, 2.49, 42.92], [1.51, 3.16, 42.69], [2.9, -0.0, 42.07], [0.04, 0.72, 42.0], [1.28, 1.82, 40.13], [4.11, 2.49, 39.95], [5.53, 20.65, 39.34], [2.58, -0.03, 39.16], [3.82, 1.12, 37.38], [0.96, 1.78, 37.2], [3.73, 3.94, 36.59], [5.21, 20.59, 36.41], [0.66, 0.42, 34.75], [3.47, 1.08, 34.52], [0.74, 3.24, 33.79], [3.55, 3.81, 33.55], [3.11, 21.04, 32.11], [0.22, 0.47, 32.06], [3.31, 2.18, 30.96], [0.57, 3.11, 30.52], [0.08, 7.83, 42.92], [2.95, 8.49, 42.69], [4.34, 5.33, 42.07], [1.49, 6.05, 42.0], [2.72, 7.16, 40.13], [5.56, 7.82, 39.95], [1.2, 4.65, 39.34], [4.03, 5.31, 39.16], [5.26, 6.45, 37.38], [2.4, 7.11, 37.2], [5.17, 9.27, 36.59], [0.87, 4.59, 36.41], [2.24, 5.72, 34.52], [5.06, 6.35, 34.34], [2.17, 8.55, 33.73], [5.0, 9.19, 33.59], [5.01, 4.83, 31.77], [2.3, 5.59, 31.15], [5.12, 7.71, 30.89], [2.18, 8.55, 30.91]], "largest_force_eV_per_A": 0.052}, "notes_on_the_results": {"warnings": ["The Fermi level has reached r²SCAN's own conduction band, whose carriers hold it back, so the barriers are less sure. The edges are read just behind the relaxed atoms."]}, "run_times": ["structure search with the learned potential PET-MAD and D3 (304 atoms): 740 s on 16 vCPUs (AMD EPYC).", "r²SCAN+rVV10 potentials and edges of a bulk crystal in our DFT code (8 atoms): 13 s on 16 vCPUs (AMD EPYC).", "HSE06 band edges of a bulk crystal in our DFT code (8 atoms): 9 s on 16 vCPUs (Intel Xeon).", "r²SCAN+rVV10 relaxation of a slab in our DFT code (304 atoms): 1,029 s on 60 vCPUs (Intel Xeon).", "r²SCAN+rVV10 single point of a slab in our DFT code, 2 runs (224 to 304 atoms): 272 to 747 s each on 60 vCPUs (Intel Xeon).", "r²SCAN+rVV10 relaxation of a slab in our DFT code, 2 runs (80 to 224 atoms): 163 to 624 s each on 16 vCPUs (Intel Xeon).", "r²SCAN+rVV10 single point of a slab in our DFT code (80 atoms): 99 s on 16 vCPUs (Intel Xeon)."]}